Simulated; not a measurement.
{"formula": "OsNF3", "space_group": "Cmcm", "property": "magnetic ground state among collinear orders", "method": {"name": "r²SCAN+rVV10", "program": "dft", "known_error": "On insulators without a U in our tests, it told rightly whether a magnet has a net moment or is an antiferromagnet in 124 of 135, missed measured ordered moments by 0.4 μB on average, and gave an order to 9 of 22 that really have none. Its competing phases and elements may have used any of our builds. Put on one zero, their energies agreed within 0.13 meV per atom in nine of ten, but about one magnetic run in fifty ended in another state."}, "notes": ["The moments are spins alone, and a site's is that within a sphere whose radius is about 0.4 of its atom's shortest bond.", "A label such as F2 counts that element's sites, in the structure's order.", "The values with spin–orbit coupling rest on a further run, with no atom moved and the spins started along c. All the others leave it out."], "caution": "Some of these results are doubtful; see the notes after them.", "structure": {"cell": {"a": 8.066, "b": 5.431, "c": 5.344}, "sites": [["Os", "4c", 0, 0.2126, 0.25], ["N", "4a", 0, 0, 0], ["F", "4b", 0, 0.5, 0], ["F", "8g", 0.2309, 0.2683, 0.25]], "relaxed_in": "r²SCAN+rVV10", "starting_structure": "a guess, made by putting other elements into another crystal's structure, and relaxing or resizing it with learned potentials"}, "values": {"magnetic_order": "antiferromagnetic", "kind_of_order_is_decided_in_this_method": false, "net_moment_μB_per_formula_unit": 0.0, "site_moments_μB": {"Os": [0.28, -0.28], "N": [0.22, -0.22, 0.0], "F2": [0.08, -0.08]}, "with_spin_orbit": {"sizes_of_spin_moments_μB": {"Os": 0.16, "N": 0.04}}, "without_it_on_the_same_k_points": {"sizes_of_spin_moments_μB": {"Os": 0.28, "N": {"from": 0.0, "to": 0.22}}}, "list_of_orders": [{"order": "the ground state's order (spins opposed in half of the Os–Os pairs at 3.53 Å, half at 4.11 Å and half at 4.85 Å)", "energy_meV_per_magnetic_atom": -1.7}, {"order": "parallel spins", "energy_meV_per_magnetic_atom": 0}, {"order": "spins opposed in none of the Os–Os pairs at 3.53 Å, none at 4.11 Å and all at 4.85 Å", "energy_meV_per_magnetic_atom": 1.0}, {"order": "spins opposed in none of the Os–Os pairs at 3.53 Å, all at 4.11 Å and half at 4.85 Å", "energy_meV_per_magnetic_atom": 2.4}]}, "ground_state": {"method": "r²SCAN+rVV10", "program": "dft", "energy_above_hull_meV_per_atom": 21}, "notes_on_the_results": {"notes": ["By their coarse meshes of k-points, the list's energies can be several meV off.", "The magnetic order is undecided, since the lowest states are too close to rank with confidence. One of them has a net moment of 0.4 μB per formula unit, and the values are for another. Spins are opposed in half of the Os–Os pairs at 3.53 Å and in half at 4.11 Å. The spins form alternating (111) layers, 3.4 Å apart. The pairs that N or F bridges at over 140° are Os–N–Os at 3.53 Å (180°), half opposed; and Os–F–Os at 4.11 Å (180°), half opposed.", "This is the lowest state found from ten collinear starts. The list's distances and energies, per Os, are from rougher runs with fewer k-points, on the structure relaxed from parallel spins. With the two compared states relaxed and with the full k-points, this state lies 0.5 meV per Os below parallel spins. The list leaves out further states, from +2.7 up.", "In its magnetic order, a distortion shifts atoms by up to 0.02 Å, which is averaged out in the structure that is given.", "In r²SCAN+rVV10, a gap as narrow as this crystal's is often half the real one, or less."]}}